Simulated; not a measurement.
{"subject": "a clean grain boundary", "material": "MoP (WC type)", "boundary": "(40-41) twin boundary", "method": "Plane-wave PAW DFT in our DFT code, at 0 K, without vibrations or spin–orbit coupling. The cell is a periodic bicrystal of 72 atoms, with two equivalent boundaries about 13 Å apart. r²SCAN relaxed its atoms (to 0.01 eV/Å, from a shaken start in place of the program's test for saddles) and its third vector, with the other two held at r²SCAN's bulk lattice. The boundary's energy is the bicrystal's excess over the perfect crystal, on the same k-points in the plane. The work of separation is the energy to part one boundary into two faces in the same repeat, so it has no plastic work and no larger reconstruction. The faces are as the cut leaves them, and may keep part of the boundary. r²SCAN relaxed the faces on a coarser mesh, and their energy is on the bicrystal's. The values in PBEsol and RPBE are single points on r²SCAN's structures, scaled evenly to each method's own bulk volume. The bicrystal's mesh has 78 k-points, a Gaussian smearing of 0.15 eV is extrapolated to none, and the smooth cutoff's middle is 450 eV in r²SCAN, 450 eV in PBEsol and 450 eV in RPBE. The search for lower electronic states was on for these energies.", "search": "Potentials only proposed the structures. 4,020 trials, many with annealing, varied the grains' slide and the boundary's number of atoms, in repeats of up to 2 coincidence cells, at the crystal's own composition. Most ran on the learned potential NEP89, and the learned potential PET-MAD ranked the best. The first two searches, which were independent, ended on the same energy. r²SCAN relaxed 4 candidates, and this is the lowest that ended soundly, or the simplest within 0.003 J/m² plus 0.7% of it. The cut is the weakest that the potential found among 70 flat and wavy ones, with the two weakest compared in r²SCAN.", "lab_check": "Our energies of conducting compounds' boundaries have no lab check, as we found no usable measurement.", "our_tests": "These are of samples from all our crystals. Of 62 boundaries searched again, about three times as long and from other seeds, 4 fell by 3 to 5% in energy and no other by over 1%. In 30, grains 1.7 times as thick changed the energy by 1.3% on average (at most 6.5%), and the excess volume by 0.03 Å (10% of its mean). Relaxing 13 again, with no symmetry and the program's own tolerances and test for saddles, left 12 within 0.5%, while one grain of the other transformed. On six, VASP's r²SCAN was within 3% of our DFT code's in the work of separation, and in the energy within 4%, or 0.003 J/m² for a twin of 0.02.", "doubts": ["Its work of separation is an upper bound, as a larger repeat or a further search may find a weaker cut."], "geometry": {"relation": "The upper grain is the lower one turned by 180° about the boundary's normal.", "disorientation_deg": 25, "lower_grain's_directions": {"x": "[1-210]", "y": "[10-1-8]"}, "r²SCAN_lattice_constants_A": [3.235, 3.235, 3.181], "in_series": ["twins by 180° on planes through [1-210], at 155° (twice the plane's angle to (0001))", "twins by 180° about the boundary's normal"]}, "boundary_energy_J_m2": {"r²SCAN": 1.449, "PBEsol": 1.447, "RPBE": 1.288}, "work_of_separation_J_m2": {"r²SCAN": 3.38, "PBEsol": 3.76, "RPBE": 2.8}, "agreement": "The methods agree on the sign of the boundary's energy, and span 11% of r²SCAN's value. The methods agree on the sign of the work of separation, and span 28% of r²SCAN's value.", "r²SCAN_plain_faces": {"about": "r²SCAN relaxed the perfect crystal's slab, 14 Å thick or more and in its smallest repeat, at the flat cut on this plane that the potential found weakest. Where the grains' planes differ, it's the mean of their two slabs. The work to those faces is the work of that cleaving less the boundary's energy.", "work_of_cleaving_the_perfect_crystal_J_m2": 4.57, "work_of_separation_to_those_faces_J_m2": 3.12}, "r²SCAN_form": {"about": "A bond joins unlike atoms within 3.07 Å, so any between like atoms go uncounted. An atom is disturbed if its nearest shells, of twelve or more atoms, lie, as a root mean square, over a tenth of the shortest bond from their places in either grain. A hole's radius is the distance from its middle to the nearest nucleus. Counts are for one boundary.", "excess_volume_A3_per_A2": 0.27, "repeat_in_coincidence_cells": 1, "repeat's_area_A2": 42.2, "the_boundary's_plane_is": "no mirror or glide plane", "disturbed_atoms_per_nm2": 47.4, "net_bonds_missing_per_nm2": 7.1, "bonds_cut_in_separation_per_nm2": 16.6, "shortest_distances_A": {"bicrystal": {"Mo–Mo": 2.92, "Mo–P": 2.34, "P–P": 2.14}, "bulk": {"Mo–Mo": 3.18, "Mo–P": 2.45, "P–P": 3.18}}, "roomiest_hole's_radius_A": {"bicrystal": 2.39, "bulk": 2.03}}, "r²SCAN_sites": {"about": "The 12 most disturbed of the boundary's unlike sites, and then the bulk's.", "columns": ["element", "height_over_the_boundary_A", "in_each_repeat", "bonds", "shortest_bond_A", "mean_bond_A", "voronoi_volume_A3", "bader_charge_e"], "rows": [["P", 0.69, 1, 6, 2.43, 2.49, 15.4, -0.85], ["P", -0.16, 1, 4, 2.43, 2.47, 16.0, -0.55], ["Mo", -0.52, 1, 6, 2.5, 2.55, 15.1, 0.82], ["Mo", 0.78, 1, 5, 2.39, 2.44, 15.1, 0.75], ["Mo", -1.59, 1, 5, 2.34, 2.39, 14.1, 0.69], ["P", -0.97, 1, 6, 2.39, 2.4, 13.8, -0.84], ["Mo", 0.74, 1, 6, 2.46, 2.52, 16.4, 0.89], ["P", -1.21, 1, 6, 2.49, 2.52, 15.9, -0.88], ["Mo", 1.59, 1, 6, 2.43, 2.47, 15.0, 0.83], ["P", -2.08, 1, 4, 2.44, 2.47, 15.6, -0.52], ["Mo", 2.4, 1, 6, 2.46, 2.46, 14.4, 0.84], ["P", 1.58, 1, 6, 2.42, 2.45, 14.3, -0.83], ["Mo", "bulk", null, 6, 2.45, 2.45, 14.4, 0.81], ["P", "bulk", null, 6, 2.45, 2.45, 14.4, -0.81]]}, "r²SCAN_other_forms": [{"repeat_in_coincidence_cells": 1, "boundary_energy_J_m2": 1.556, "excess_volume_A3_per_A2": 0.26}, {"repeat_in_coincidence_cells": 1, "boundary_energy_J_m2": 1.63, "excess_volume_A3_per_A2": 0.28}], "r²SCAN_structure": {"about": "The relaxed bicrystal, in Cartesian Å. One boundary lies at z = 12.58, and the other at about 0.", "cell": [[3.235, 0.0, 0.0], [-1.618, 13.03, 0.0], [0.0, 0.0, 25.163]], "atoms": ["P 1.62 0.68 0.69", "Mo 0.00 7.89 0.74", "Mo 0.00 11.17 0.78", "P 1.62 9.55 1.58", "Mo 0.00 4.53 1.59", "P 1.62 6.39 2.03", "Mo 0.00 1.42 2.40", "P 1.62 3.20 2.90", "Mo 1.62 11.34 3.22", "P 1.62 0.07 3.66", "Mo 1.62 8.25 3.69", "Mo 1.62 5.18 4.33", "P 0.00 9.96 4.38", "P 0.00 6.92 4.93", "Mo 1.62 2.06 5.10", "P 0.00 3.84 5.60", "Mo 0.00 11.96 5.84", "P 0.00 0.69 6.35", "Mo 0.00 8.83 6.51", "P 1.62 10.59 7.10", "Mo 0.00 5.76 7.12", "P 1.62 7.46 7.75", "Mo 0.00 2.70 7.79", "P 1.62 4.45 8.39", "Mo 1.62 12.58 8.50", "P 1.62 1.32 8.94", "Mo 1.62 9.43 9.22", "Mo 1.62 6.29 9.95", "P 0.00 11.05 10.00", "P 0.00 8.02 10.51", "Mo 1.62 3.27 10.56", "Mo 1.62 0.15 10.99", "P 0.00 5.04 11.37", "P 0.00 1.81 11.61", "Mo 1.62 10.85 12.06", "P 0.00 8.98 12.42", "P 0.00 12.35 13.27", "Mo 1.62 5.14 13.32", "Mo 1.62 1.86 13.37", "P 0.00 3.48 14.17", "Mo 1.62 8.50 14.18", "P 0.00 6.64 14.61", "Mo 1.62 11.61 14.98", "P 0.00 9.83 15.48", "Mo 0.00 1.69 15.80", "P 0.00 12.96 16.24", "Mo 0.00 4.78 16.27", "Mo 0.00 7.85 16.91", "P 1.62 3.07 16.96", "P 1.62 6.11 17.51", "Mo 0.00 10.97 17.68", "P 1.62 9.19 18.18", "Mo 1.62 1.07 18.42", "P 1.62 12.34 18.94", "Mo 1.62 4.20 19.09", "P 0.00 2.44 19.68", "Mo 1.62 7.27 19.70", "P 0.00 5.57 20.33", "Mo 1.62 10.33 20.37", "P 0.00 8.58 20.97", "Mo 0.00 0.45 21.09", "P 0.00 11.71 21.52", "Mo 0.00 3.60 21.80", "Mo 0.00 6.74 22.53", "P 1.62 1.98 22.58", "P 1.62 5.01 23.09", "Mo 0.00 9.76 23.14", "Mo 0.00 12.88 23.57", "P 1.62 7.99 23.95", "P 1.62 11.22 24.19", "Mo 0.00 2.18 24.64", "P 1.62 4.05 25.01"]}, "notes_on_the_results": {"doubts": ["In r²SCAN the cleaved cell is spin-polarised."]}, "run_times": ["search for the boundary's low forms, on the learned potential NEP89 (in LAMMPS) and the learned potential PET-MAD, 4 runs: 784 to 965 s each on 16 vCPUs (AMD EPYC, Intel Xeon).", "r²SCAN relaxation of the bulk, in our DFT code (2 atoms): 25 s on 16 vCPUs (AMD EPYC).", "r²SCAN relaxation of one form of the boundary, with single points of it and of the perfect crystal, in our DFT code, 3 runs (68 to 76 atoms): 147 to 926 s each on 16 vCPUs (AMD EPYC, Intel Xeon).", "r²SCAN relaxation of one form of the boundary, with single points of it and of the perfect crystal, in our DFT code (140 atoms): 592 s on 32 vCPUs (Intel Xeon).", "r²SCAN single points of the bicrystal and the perfect crystal, in our DFT code (72 atoms): 42 s on one H100.", "search for the weakest cut, on the learned potential PET-MAD (72 atoms): 64 s on 16 vCPUs (Intel Xeon).", "r²SCAN relaxation and single point of the cleaved cell, in our DFT code, 2 runs (72 atoms): 67 to 121 s each on one H100.", "PBEsol relaxation of the bulk, in our DFT code (2 atoms): 21 s on 16 vCPUs (AMD EPYC).", "PBEsol single points of the bicrystal and the perfect crystal, in our DFT code (72 atoms): 760 s on 16 vCPUs (Intel Xeon).", "PBEsol single point of the cleaved cell, in our DFT code (72 atoms): 617 s on 16 vCPUs (AMD EPYC).", "RPBE relaxation of the bulk, in our DFT code (2 atoms): 25 s on 16 vCPUs (AMD EPYC).", "RPBE single points of the bicrystal and the perfect crystal, in our DFT code (72 atoms): 1,178 s on 16 vCPUs (Intel Xeon).", "RPBE single point of the cleaved cell, in our DFT code (72 atoms): 1,395 s on 16 vCPUs (Intel Xeon).", "r²SCAN single points of the bicrystal and the perfect crystal, in our DFT code, 2 runs (68 to 76 atoms): 600 to 2,509 s each on 16 vCPUs (AMD EPYC, Intel Xeon).", "search for the perfect crystal's weakest flat cut, on the learned potential PET-MAD (42 atoms): 20 s on 8 vCPUs (Intel Xeon).", "r²SCAN relaxation and single point of the cleaved cell, in our DFT code (42 atoms): 1,021 s on 16 vCPUs (AMD EPYC)."]}